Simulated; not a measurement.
{"formula": "MoSe4At", "space_group": "P-1", "property": "orbital make-up of the electronic states", "method": {"name": "r²SCAN+rVV10, with Löwdin's projections of the states", "program": "our DFT code", "known_error": "In our tests on 61 crystals, our DFT code and VASP agreed within 0.05 eV on a centre and 1 point on a share nine times in ten, but another choice of orbitals often changes a share by 10 to 60% of itself, and typically moves a centre by 0.1 eV, or by 0.3 for an early metal's d and 0.7 for a metal's p."}, "notes": ["Our DFT code projects the states on free atoms' orbitals, made orthogonal by Löwdin's method, and our own script averages over energy, so counts and shares are approximate.", "A shell's centre is the mean energy of the middle 80% of its filled states, over all its element's atoms, and its marks are the means around their 10% and 90% points. Its count includes its share of the bonds, so a formally empty shell has one too.", "Energies are from the valence-band top, and states are counted down to −17 eV. A shell may have gaps between its marks, so its centre is a mean and needn't be a level. Weight in a distant band can pull a mark far out, and the centre too.", "The shares of the highest filled and the lowest empty state are means over any states that are degenerate with them. Those within 0.3 eV can differ, since a flatter band nearby can outweigh that state.", "The rest of the states lies in shells that aren't named, such as most elements' outer s, or in no orbital, as between the atoms. Most metals' empty p shells aren't projected on, so their neighbours' counts and shares take in part of that weight.", "These states are calculated without spin–orbit coupling, which would split At 6p and Se 4p.", "The remaining notes are on the crystal's structure and ground state.", "Nearly all the compounds of At from which the hull is built are copies of like elements' compounds, so a missing competing phase is likelier than usual.", "Spin–orbit coupling, left out unless a result names it, is strong in At. In our r²SCAN tests it raised four astatides' formation energies by 0.2 eV per At atom, lowered KAtF₄'s by as much, and narrowed the astatides' gaps by up to 0.9 eV.", "With spin–orbit coupling a gap in r²SCAN+rVV10 is usually too narrow, so it needn't be nearer the real one than the gap without."], "caution": "The crystal's structure or ground state is in some doubt; see the notes after the results.", "structure": {"cell": {"a": 6.393, "b": 7.332, "c": 8.492, "alpha": 105.51, "beta": 111.71, "gamma": 100.68}, "sites": [["Mo", "2i", 0.221, 0.0012, 0.0006], ["Se", "2i", 0.0829, 0.8889, 0.2157], ["Se", "2i", 0.1256, 0.3144, 0.1225], ["Se", "2i", 0.3313, 0.8066, 0.743], ["Se", "2i", 0.4486, 0.7378, 1.0107], ["At", "2i", 0.3295, 0.2419, 0.5642]], "relaxed_in": "r²SCAN+rVV10", "starting_structure": "a guess, made by putting other elements into another crystal's structure, with its cell estimated from like compounds, by learned potentials and a fit to DFT's volumes"}, "values": {"filled_shells": {"Mo 4d": {"electrons_per_atom": 5.1, "centre_eV": -2.89, "lower_mark_eV": null, "upper_mark_eV": -0.8}, "Se 4p": {"electrons_per_atom": 4.1, "centre_eV": -3.33, "lower_mark_eV": -6.0, "upper_mark_eV": -1.0}, "At 6p": {"electrons_per_atom": 5.2, "centre_eV": -1.12, "lower_mark_eV": -3.6, "upper_mark_eV": -0.4}}, "shares_within_0.3_eV_of_the_valence_band_top_percent": {"Se 4p": 44, "At 6p": 41, "Mo 4d": 11, "the rest": 3}, "shares_within_0.3_eV_of_the_conduction_band_bottom_percent": {"Se 4p": 64, "Mo 4d": 27, "At 6p": 5, "the rest": 4}, "shares_of_the_highest_filled_state_percent": {"Se 4p": 67, "At 6p": 16, "Mo 4d": 15, "the rest": 2}, "shares_of_the_lowest_empty_state_percent": {"Mo 4d": 50, "Se 4p": 45, "the rest": 5}}, "ground_state": {"method": "r²SCAN+rVV10", "program": "our DFT code", "energy_above_hull_meV_per_atom": 27, "magnetic_order": "none"}, "notes_on_the_results": {"notes": ["Part of Mo 4d lies far down, among the s bands, which pull its lower mark down to −8.0 eV, so that isn't given as a value.", "The remaining notes are on the crystal's structure and ground state.", "The crystal's relaxation moved far from the starting structure.", "At its size, the gap in r²SCAN+rVV10 is typically 20 to 40% too narrow, by our tests, and can be under half the real one."]}, "run_times": {"this_property": ["Our DFT code, r²SCAN+rVV10 single point with density of states (12 atoms, 80 k-points, 720-point k-mesh for the density of states): 1.9 min on 16 vCPUs (Intel Xeon)."]}}